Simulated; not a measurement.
{"subject": "A substitution in water: the Si–O bond of Si–OH at a corner of the cage Si₄O₆, whose other corners bear H, attacked in water by OH⁻, with 3 further water molecules", "context": "The cluster is a free molecule that stands for one site of SiO₂, with no lattice to hold it. The etchant is met in TMAH, KOH and ammonia baths. Clusters and etchants are crossed systematically, so this needn't be a workable etch, and one step's rate isn't a film's etch rate.", "cluster_smiles": "O1[SiH]2O[SiH]3O[SiH]1O[Si:1]([OH:2])(O2)O3", "etchant_smiles": "[OH-:3]", "numbered_atoms": "1 is the centre, 2 leaves it, and 3 or an atom like it attacks. Protons on N, O, S and halogens are free to move, so the names are of the starting forms.", "total_charge": -1, "method": {"search": "A learned potential (OrbMol-v2), with a correction for the solvent that we fitted to DFT, searched at random for the complexes, intermediates and saddles, with protons passing directly or by way of the other molecules. It kept only paths on which the named etchant breaks the named bond, though a water may bind the centre too, and which leave the cluster's other bonds whole. So an attack by another of the molecules, on another bond or on a capping group may be faster. Most of that search ran on a quicker network that we taught to copy the potential, which then refined the lowest. All structures are closed shells, so no path by way of radicals, or of the solid's own electrons and holes, was searched.", "structures_and_vibrations": "B3LYP-D4 in PySCF, in a C-PCM continuum of water with SMD's radii (but at least 2 Å for metals), then converged the lowest candidates, followed each saddle downhill to both its ends by relaxations in short steps, and gave the vibrations, by differences of its forces. Its basis is def2-SVP on H to F, and def2-TZVP on heavier atoms without the main groups' f functions, with diffuse functions on N, chalcogens and halogens. Every structure, vibration and energy here is from DFT or beyond. ", "energies": "Final energies are single points by PySCF, in the def2-TZVPD basis with density fitting, in SMD's continuum of water at 25 °C, with SMD18's radii for Br and I and at least 2 Å for each metal. Elements past Kr have def2's scalar-relativistic core potentials, and there is no other relativity, no spin–orbit coupling and no counterpoise correction. The second continuum is C-PCM, with 1.2 times the van der Waals radii (1.32 Å for H, and at least 2.4 Å for metals) and no surface tensions. The values in a vacuum are on the same structures. There most ions with two or more negative charges don't bind their last electrons, which only the basis holds in.", "charges_and_bond_orders": "Charges, Wiberg's bond orders (both in intrinsic atomic orbitals) and frontier levels are ωB97M-V's in SMD. Atoms are numbered by their lines in that point's own structure, and angles are in degrees.", "free_energies": "A free energy adds to each method's energy the zero-point and thermal terms of a rigid rotor and harmonic oscillator, with Grimme's free-rotor entropy for soft modes, at 1 mol/L. Each state is the lowest arrangement that was found for it, with no symmetry number or entropy of conformers, so values are for one bond. Changes of conformer and of hydrogen bonds, the moves of protons away from an intermediate's centre or within the reactants' and products' complexes, and a metal's uptake of water are all taken to be fast.", "barriers_and_rates": "The barrier is the largest rise in free energy along the path, from the separate reactants, their complex, or any intermediate that is reached before that rise's top. B3LYP-D4, with estimated thermal terms, judges which minima off the path are so reached. But where such a minimum seemed deep enough to raise the barrier, and its way in lay within about 30 kJ/mol of that top, ωB97M-V at 25 °C settles it for all methods. Every method's barrier is along the path that is lowest by ωB97M-V, which needn't be its own lowest. Rates are Eyring's, with no tunnelling or recrossing. The continuum is that of pure water at 25 °C at every temperature, which is a rough stand-in for a hot or concentrated bath, and its own entropy is counted in the energy. Bringing molecules together costs a gas's entropy here, so a barrier from the separate reactants probably grows too fast with temperature, by roughly 15 kJ/mol in 100 K, and these rates give no reliable activation energy."}, "known_errors": "These calculations missed their check against measurements, in every method. On 31 measured rates of molecules in water, ωB97M-V's barriers are 13 kJ/mol (17%) off on average, which is over a hundredfold in rate. It orders 49 of 53 clearly different pairs of molecules' rates rightly, but its differences are about as far off as the measured ones are large. Against 19 etch rates of Si, Ge and their compounds, each taken as one site's barrier, it's 27 kJ/mol (30%) off, and orders only 16 of 21 clear pairs rightly, so it doesn't predict selectivities. Its 22 activation energies are 30 kJ/mol (51%) too low on average. No molecule tested an oxidation, fluoride's attack on Si, or any bond of Si or Ge but Si–O, and nothing tested HfO₂, ZrO₂, a low-k film or any III–V compound but AlN. For Si–O bonds, ωB97M-V's barriers are 13 kJ/mol (19%) too high on average for four methylsiloxanes with H₃O⁺ and OH⁻, but 30 (30%) too low against six etch rates of silica. Water's own path also runs in such a bath, so a barrier above water's doesn't mean that this etchant slows the step. In our own tests, three new searches in place of the one, with an earlier and less thorough way of following them up, moved 102 barriers by 4 kJ/mol (6%) on average, 13 of them by over 10, and by at most 26. Converging and vibrating the structures again in a triple-zeta basis on every atom moved 21 smaller cases' barriers by 1.2 kJ/mol (1.4%) on average, and by at most 4. The forces leave out the grid's response. Adding it, on a finer grid, moved 34 structures' free energies by 0.3 kJ/mol on average (0.4% of a typical barrier), and by at most 3.", "separate_reactants": {"about": "The zero of every level is the cluster alone at 1 mol/L, and the etchant together with its waters at 1 mol/L, each in the continuum.", "cluster": {"centre": "Si2", "centre's_charge": 1.95, "centre's_neighbours": [{"atoms": "Si2–O1", "group": "OH, which leaves", "length_ang": 1.6, "bond_order": 0.84, "charge": -0.88, "hydrogen_bonds_accepted": 0}, {"atoms": "Si2–O3", "group": "O(Si)", "length_ang": 1.649, "bond_order": 0.7, "charge": -1.01, "hydrogen_bonds_accepted": 0, "angle_from_the_leaving_atom": 110}, {"atoms": "Si2–O10", "group": "O(Si)", "length_ang": 1.654, "bond_order": 0.69, "charge": -1.02, "hydrogen_bonds_accepted": 0, "angle_from_the_leaving_atom": 115}, {"atoms": "Si2–O11", "group": "O(Si)", "length_ang": 1.654, "bond_order": 0.69, "charge": -1.02, "hydrogen_bonds_accepted": 0, "angle_from_the_leaving_atom": 115}], "highest_filled_eV": -12.014, "lowest_empty_eV": 0.717}, "etchant_with_its_waters": {"molecules": "OH⁻ + 3 H₂O", "highest_filled_eV": -9.85}}, "mechanism": "associative: the centre takes a new group, and the bond breaks afterwards", "lowest_path_found": [{"point": "the reactants' complex", "molecules": "Si₄H₃O₇⁻ + 4 H₂O", "free_energy_at_25_C_kJ_per_mol": {"ωB97M-V": -35.5, "PBE0-D3(BJ)": -34.7, "r²SCAN-D4": -36.8, "LC-ωPBE-D3(BJ)": -29.9, "ωB97M-V in C-PCM": -37.4}, "energy_without_thermal_terms_by_ωB97M-V_kJ_per_mol": -108.9, "centre": "Si8", "centre's_charge": 1.86, "centre's_neighbours": [{"atoms": "Si8–O9", "group": "O, which leaves", "length_ang": 1.556, "bond_order": 1.08, "charge": -1.06, "hydrogen_bonds_accepted": 2}, {"atoms": "Si8–O7", "group": "O(Si)", "length_ang": 1.679, "bond_order": 0.64, "charge": -1.02, "hydrogen_bonds_accepted": 0, "angle_from_the_leaving_atom": 116}, {"atoms": "Si8–O10", "group": "O(Si)", "length_ang": 1.689, "bond_order": 0.62, "charge": -1.01, "hydrogen_bonds_accepted": 1, "angle_from_the_leaving_atom": 116}, {"atoms": "Si8–O11", "group": "O(Si)", "length_ang": 1.677, "bond_order": 0.65, "charge": -1.02, "hydrogen_bonds_accepted": 0, "angle_from_the_leaving_atom": 116}]}, {"point": "saddle 1", "what": "Between the two ends of its descents, Si8–O15 forms, H19 moves from O13 to O9 and H26 moves from O15 to O13.", "unstable_mode_per_cm": "157i", "that_mode_mostly_changes": ["Si8–O15"], "free_energy_at_25_C_kJ_per_mol": {"ωB97M-V": 28.6, "PBE0-D3(BJ)": 29.1, "r²SCAN-D4": 22.6, "LC-ωPBE-D3(BJ)": 32.7, "ωB97M-V in C-PCM": 24.0}, "energy_without_thermal_terms_by_ωB97M-V_kJ_per_mol": -42.3, "centre": "Si8", "centre's_charge": 1.87, "centre's_neighbours": [{"atoms": "Si8–O9", "group": "OH, which leaves", "length_ang": 1.607, "bond_order": 0.88, "charge": -0.93, "hydrogen_bonds_accepted": 0}, {"atoms": "Si8–O7", "group": "O(Si)", "length_ang": 1.688, "bond_order": 0.63, "charge": -1.01, "hydrogen_bonds_accepted": 1, "angle_from_the_leaving_atom": 124}, {"atoms": "Si8–O10", "group": "O(Si)", "length_ang": 1.678, "bond_order": 0.65, "charge": -1.02, "hydrogen_bonds_accepted": 0, "angle_from_the_leaving_atom": 124}, {"atoms": "Si8–O11", "group": "O(Si)", "length_ang": 1.725, "bond_order": 0.6, "charge": -1.02, "hydrogen_bonds_accepted": 0, "angle_from_the_leaving_atom": 97}, {"atoms": "Si8–O15", "group": "OH₂", "length_ang": 2.22, "bond_order": 0.25, "charge": -0.76, "hydrogen_bonds_accepted": 0, "angle_from_the_leaving_atom": 84}], "other_changing_bonds": [{"atoms": "O9–H19", "length_ang": 1.04, "bond_order": 0.62}, {"atoms": "O13–H19", "length_ang": 1.487, "bond_order": 0.23}, {"atoms": "O13–H26", "length_ang": 1.536, "bond_order": 0.2}, {"atoms": "O15–H26", "length_ang": 1.027, "bond_order": 0.65}]}, {"point": "intermediate 1", "what": "an adduct", "molecules": "Si₄H₅O₈⁻ + 3 H₂O", "free_energy_at_25_C_kJ_per_mol": {"ωB97M-V": -28.4, "PBE0-D3(BJ)": -20.7, "r²SCAN-D4": -26.4, "LC-ωPBE-D3(BJ)": -23.0, "ωB97M-V in C-PCM": -29.1}, "energy_without_thermal_terms_by_ωB97M-V_kJ_per_mol": -110.1, "centre": "Si8", "centre's_charge": 1.84, "centre's_neighbours": [{"atoms": "Si8–O9", "group": "OH, which leaves", "length_ang": 1.735, "bond_order": 0.59, "charge": -0.9, "hydrogen_bonds_accepted": 1}, {"atoms": "Si8–O7", "group": "O(Si)", "length_ang": 1.865, "bond_order": 0.47, "charge": -1.02, "hydrogen_bonds_accepted": 1, "angle_from_the_leaving_atom": 171}, {"atoms": "Si8–O10", "group": "O(Si)", "length_ang": 1.697, "bond_order": 0.63, "charge": -1.02, "hydrogen_bonds_accepted": 0, "angle_from_the_leaving_atom": 96}, {"atoms": "Si8–O11", "group": "O(Si)", "length_ang": 1.73, "bond_order": 0.59, "charge": -1.01, "hydrogen_bonds_accepted": 1, "angle_from_the_leaving_atom": 92}, {"atoms": "Si8–O12", "group": "OH", "length_ang": 1.67, "bond_order": 0.74, "charge": -0.9, "hydrogen_bonds_accepted": 0, "angle_from_the_leaving_atom": 87}]}, {"point": "saddle 2", "what": "Between the two ends of its descents, Si8–O14 forms, H24 moves from O14 to O12 and H25 moves from O12 to O9.", "unstable_mode_per_cm": "1147i", "that_mode_mostly_changes": ["O14–H24", "O9–H25", "O12–H24", "O12–H25"], "free_energy_at_25_C_kJ_per_mol": {"ωB97M-V": 23.7, "PBE0-D3(BJ)": 28.2, "r²SCAN-D4": 12.3, "LC-ωPBE-D3(BJ)": 23.4, "ωB97M-V in C-PCM": 28.4}, "energy_without_thermal_terms_by_ωB97M-V_kJ_per_mol": -43.5, "centre": "Si8", "centre's_charge": 1.79, "centre's_neighbours": [{"atoms": "Si8–O9", "group": "OH, which leaves", "length_ang": 1.838, "bond_order": 0.47, "charge": -0.8, "hydrogen_bonds_accepted": 1}, {"atoms": "Si8–O7", "group": "O(Si)", "length_ang": 1.806, "bond_order": 0.52, "charge": -1.03, "hydrogen_bonds_accepted": 0, "angle_from_the_leaving_atom": 88}, {"atoms": "Si8–O10", "group": "O(Si)", "length_ang": 1.788, "bond_order": 0.53, "charge": -1.03, "hydrogen_bonds_accepted": 0, "angle_from_the_leaving_atom": 177}, {"atoms": "Si8–O11", "group": "O(Si)", "length_ang": 1.79, "bond_order": 0.53, "charge": -1.03, "hydrogen_bonds_accepted": 0, "angle_from_the_leaving_atom": 90}, {"atoms": "Si8–O14", "group": "OH", "length_ang": 1.897, "bond_order": 0.42, "charge": -0.77, "hydrogen_bonds_accepted": 2, "angle_from_the_leaving_atom": 89}, {"atoms": "Si8–O15", "group": "OH", "length_ang": 1.729, "bond_order": 0.61, "charge": -0.96, "hydrogen_bonds_accepted": 0, "angle_from_the_leaving_atom": 86}], "other_changing_bonds": [{"atoms": "O9–H25", "length_ang": 1.267, "bond_order": 0.37}, {"atoms": "O12–H24", "length_ang": 1.165, "bond_order": 0.47}, {"atoms": "O12–H25", "length_ang": 1.163, "bond_order": 0.47}, {"atoms": "O14–H24", "length_ang": 1.266, "bond_order": 0.37}]}, {"point": "intermediate 2", "what": "an adduct", "molecules": "Si₄H₇O₉⁻ + 2 H₂O", "free_energy_at_25_C_kJ_per_mol": {"ωB97M-V": -11.6, "PBE0-D3(BJ)": 1.2, "r²SCAN-D4": -9.0, "LC-ωPBE-D3(BJ)": -2.7, "ωB97M-V in C-PCM": -12.5}, "energy_without_thermal_terms_by_ωB97M-V_kJ_per_mol": -93.8, "centre": "Si8", "centre's_charge": 1.81, "centre's_neighbours": [{"atoms": "Si8–O9", "group": "OH₂, which leaves", "length_ang": 2.241, "bond_order": 0.23, "charge": -0.72, "hydrogen_bonds_accepted": 0}, {"atoms": "Si8–O7", "group": "O(Si)", "length_ang": 1.789, "bond_order": 0.54, "charge": -1.03, "hydrogen_bonds_accepted": 0, "angle_from_the_leaving_atom": 81}, {"atoms": "Si8–O10", "group": "O(Si)", "length_ang": 1.751, "bond_order": 0.57, "charge": -1.03, "hydrogen_bonds_accepted": 0, "angle_from_the_leaving_atom": 175}, {"atoms": "Si8–O11", "group": "O(Si)", "length_ang": 1.786, "bond_order": 0.54, "charge": -1.03, "hydrogen_bonds_accepted": 0, "angle_from_the_leaving_atom": 81}, {"atoms": "Si8–O12", "group": "OH", "length_ang": 1.735, "bond_order": 0.6, "charge": -0.89, "hydrogen_bonds_accepted": 1, "angle_from_the_leaving_atom": 86}, {"atoms": "Si8–O15", "group": "OH", "length_ang": 1.729, "bond_order": 0.6, "charge": -0.89, "hydrogen_bonds_accepted": 1, "angle_from_the_leaving_atom": 85}]}, {"point": "saddle 3", "what": "Between the two ends of its descents, Si8–O9 breaks.", "unstable_mode_per_cm": "73i", "that_mode_mostly_changes": ["Si8–O9"], "free_energy_at_25_C_kJ_per_mol": {"ωB97M-V": -10.1, "PBE0-D3(BJ)": 3.7, "r²SCAN-D4": -6.1, "LC-ωPBE-D3(BJ)": -0.9, "ωB97M-V in C-PCM": -8.5}, "energy_without_thermal_terms_by_ωB97M-V_kJ_per_mol": -88.5, "centre": "Si8", "centre's_charge": 1.82, "centre's_neighbours": [{"atoms": "Si8–O9", "group": "OH₂, which leaves", "length_ang": 2.49, "bond_order": 0.14, "charge": -0.76, "hydrogen_bonds_accepted": 0}, {"atoms": "Si8–O7", "group": "O(Si)", "length_ang": 1.758, "bond_order": 0.56, "charge": -1.02, "hydrogen_bonds_accepted": 0, "angle_from_the_leaving_atom": 79}, {"atoms": "Si8–O10", "group": "O(Si)", "length_ang": 1.739, "bond_order": 0.57, "charge": -1.03, "hydrogen_bonds_accepted": 0, "angle_from_the_leaving_atom": 176}, {"atoms": "Si8–O11", "group": "O(Si)", "length_ang": 1.792, "bond_order": 0.54, "charge": -1.03, "hydrogen_bonds_accepted": 0, "angle_from_the_leaving_atom": 81}, {"atoms": "Si8–O12", "group": "OH", "length_ang": 1.731, "bond_order": 0.6, "charge": -0.88, "hydrogen_bonds_accepted": 1, "angle_from_the_leaving_atom": 85}, {"atoms": "Si8–O15", "group": "OH", "length_ang": 1.716, "bond_order": 0.65, "charge": -0.94, "hydrogen_bonds_accepted": 0, "angle_from_the_leaving_atom": 82}]}, {"point": "the products' complex", "molecules": "Si₄H₃O₇⁻ + 4 H₂O", "free_energy_at_25_C_kJ_per_mol": {"ωB97M-V": -35.6, "PBE0-D3(BJ)": -34.8, "r²SCAN-D4": -36.8, "LC-ωPBE-D3(BJ)": -29.9, "ωB97M-V in C-PCM": -37.6}, "energy_without_thermal_terms_by_ωB97M-V_kJ_per_mol": -108.9, "centre": "Si8", "centre's_charge": 1.86, "centre's_neighbours": [{"atoms": "Si8–O9", "group": "OH₂, which leaves", "length_ang": 3.796, "bond_order": 0, "charge": -0.81, "hydrogen_bonds_accepted": 1}, {"atoms": "Si8–O7", "group": "O(Si)", "length_ang": 1.689, "bond_order": 0.62, "charge": -1.01, "hydrogen_bonds_accepted": 1}, {"atoms": "Si8–O10", "group": "O(Si)", "length_ang": 1.678, "bond_order": 0.65, "charge": -1.02, "hydrogen_bonds_accepted": 0}, {"atoms": "Si8–O11", "group": "O(Si)", "length_ang": 1.679, "bond_order": 0.65, "charge": -1.02, "hydrogen_bonds_accepted": 0}, {"atoms": "Si8–O14", "group": "O", "length_ang": 1.555, "bond_order": 1.08, "charge": -1.06, "hydrogen_bonds_accepted": 2}]}], "barrier": {"at_25_C_kJ_per_mol": {"ωB97M-V": 64.1, "PBE0-D3(BJ)": 63.8, "r²SCAN-D4": 59.4, "LC-ωPBE-D3(BJ)": 62.6, "ωB97M-V in C-PCM": 65.8}, "range_over_the_methods_kJ_per_mol": 6.4, "that_range_as_percent_of_ωB97M-V's_barrier": 10, "by_ωB97M-V_it_runs": "from the reactants' complex to saddle 1", "its_parts_by_ωB97M-V_kJ_per_mol": {"energy_in_a_vacuum": 54.3, "the_continuum": 12.3, "zero_point_energy": -6.4, "thermal_enthalpy": -3.8, "minus_T_times_entropy": 7.7}, "the_same_rise_by_the_structures'_B3LYP-D4_kJ_per_mol": 68.7}, "rates": [{"celsius": 25, "barrier_by_ωB97M-V_kJ_per_mol": 64.1, "log10_of_the_rate_per_second_with_1_mol_per_L_of_etchant": {"ωB97M-V": 1.6, "PBE0-D3(BJ)": 1.6, "r²SCAN-D4": 2.4, "LC-ωPBE-D3(BJ)": 1.8, "ωB97M-V in C-PCM": 1.3}, "log10_of_the_dilute_rate_constant_from_the_separate_reactants_by_ωB97M-V_L_per_mol_s": 7.8}, {"celsius": 80, "barrier_by_ωB97M-V_kJ_per_mol": 65.2, "log10_of_the_rate_per_second_with_1_mol_per_L_of_etchant": {"ωB97M-V": 3.2, "PBE0-D3(BJ)": 3.3, "r²SCAN-D4": 3.9, "LC-ωPBE-D3(BJ)": 3.4, "ωB97M-V in C-PCM": 2.8}}], "another_path": {"mechanism": "associative: the centre takes a new group, and the bond breaks afterwards", "points": ["the reactants' complex", "saddle 1", "intermediate 1", {"point": "saddle 4", "what": "Between the two ends of its descents, Si8–O15 forms.", "unstable_mode_per_cm": "79i", "that_mode_mostly_changes": ["Si8–O15"], "free_energy_at_25_C_kJ_per_mol": {"ωB97M-V": -9.8, "PBE0-D3(BJ)": 3.6, "r²SCAN-D4": -5.7, "LC-ωPBE-D3(BJ)": -0.7, "ωB97M-V in C-PCM": -8.7}, "energy_without_thermal_terms_by_ωB97M-V_kJ_per_mol": -88.6, "note": "By ωB97M-V, with the thermal terms, it lies under a neighbouring minimum, and so is no barrier from that side.", "centre": "Si8", "centre's_charge": 1.82, "centre's_neighbours": [{"atoms": "Si8–O9", "group": "OH, which leaves", "length_ang": 1.723, "bond_order": 0.61, "charge": -0.88, "hydrogen_bonds_accepted": 1}, {"atoms": "Si8–O7", "group": "O(Si)", "length_ang": 1.784, "bond_order": 0.54, "charge": -1.03, "hydrogen_bonds_accepted": 0, "angle_from_the_leaving_atom": 88}, {"atoms": "Si8–O10", "group": "O(Si)", "length_ang": 1.789, "bond_order": 0.54, "charge": -1.03, "hydrogen_bonds_accepted": 0, "angle_from_the_leaving_atom": 162}, {"atoms": "Si8–O11", "group": "O(Si)", "length_ang": 1.737, "bond_order": 0.58, "charge": -1.03, "hydrogen_bonds_accepted": 0, "angle_from_the_leaving_atom": 101}, {"atoms": "Si8–O14", "group": "OH", "length_ang": 1.711, "bond_order": 0.65, "charge": -0.94, "hydrogen_bonds_accepted": 0, "angle_from_the_leaving_atom": 87}, {"atoms": "Si8–O15", "group": "OH₂", "length_ang": 2.483, "bond_order": 0.15, "charge": -0.76, "hydrogen_bonds_accepted": 0, "angle_from_the_leaving_atom": 84}]}, {"point": "intermediate 3", "what": "an adduct", "molecules": "Si₄H₇O₉⁻ + 2 H₂O", "free_energy_at_25_C_kJ_per_mol": {"ωB97M-V": -9.3, "PBE0-D3(BJ)": 3.3, "r²SCAN-D4": -7.0, "LC-ωPBE-D3(BJ)": -0.7, "ωB97M-V in C-PCM": -9.9}, "energy_without_thermal_terms_by_ωB97M-V_kJ_per_mol": -94.3, "centre": "Si8", "centre's_charge": 1.8, "centre's_neighbours": [{"atoms": "Si8–O9", "group": "OH, which leaves", "length_ang": 1.738, "bond_order": 0.6, "charge": -0.9, "hydrogen_bonds_accepted": 1}, {"atoms": "Si8–O7", "group": "O(Si)", "length_ang": 1.792, "bond_order": 0.53, "charge": -1.03, "hydrogen_bonds_accepted": 0, "angle_from_the_leaving_atom": 89}, {"atoms": "Si8–O10", "group": "O(Si)", "length_ang": 1.789, "bond_order": 0.54, "charge": -1.03, "hydrogen_bonds_accepted": 0, "angle_from_the_leaving_atom": 169}, {"atoms": "Si8–O11", "group": "O(Si)", "length_ang": 1.757, "bond_order": 0.56, "charge": -1.03, "hydrogen_bonds_accepted": 0, "angle_from_the_leaving_atom": 97}, {"atoms": "Si8–O12", "group": "OH₂", "length_ang": 2.185, "bond_order": 0.25, "charge": -0.71, "hydrogen_bonds_accepted": 0, "angle_from_the_leaving_atom": 87}, {"atoms": "Si8–O15", "group": "OH", "length_ang": 1.731, "bond_order": 0.6, "charge": -0.89, "hydrogen_bonds_accepted": 1, "angle_from_the_leaving_atom": 88}]}, {"point": "saddle 5", "what": "Between the two ends of its descents, H20 moves from O13 to O9 and H22 moves from O15 to O13.", "unstable_mode_per_cm": "507i", "that_mode_mostly_changes": ["O9–H20", "O15–H22", "O13–H20", "O13–H22"], "free_energy_at_25_C_kJ_per_mol": {"ωB97M-V": 25.8, "PBE0-D3(BJ)": 29.5, "r²SCAN-D4": 13.8, "LC-ωPBE-D3(BJ)": 27.9, "ωB97M-V in C-PCM": 26.7}, "energy_without_thermal_terms_by_ωB97M-V_kJ_per_mol": -53.2, "centre": "Si8", "centre's_charge": 1.79, "centre's_neighbours": [{"atoms": "Si8–O9", "group": "OH, which leaves", "length_ang": 1.825, "bond_order": 0.49, "charge": -0.83, "hydrogen_bonds_accepted": 1}, {"atoms": "Si8–O7", "group": "O(Si)", "length_ang": 1.81, "bond_order": 0.52, "charge": -1.03, "hydrogen_bonds_accepted": 0, "angle_from_the_leaving_atom": 89}, {"atoms": "Si8–O10", "group": "O(Si)", "length_ang": 1.81, "bond_order": 0.52, "charge": -1.03, "hydrogen_bonds_accepted": 0, "angle_from_the_leaving_atom": 89}, {"atoms": "Si8–O11", "group": "O(Si)", "length_ang": 1.802, "bond_order": 0.52, "charge": -1.03, "hydrogen_bonds_accepted": 0, "angle_from_the_leaving_atom": 178}, {"atoms": "Si8–O14", "group": "OH", "length_ang": 1.756, "bond_order": 0.56, "charge": -0.89, "hydrogen_bonds_accepted": 1, "angle_from_the_leaving_atom": 87}, {"atoms": "Si8–O15", "group": "OH", "length_ang": 1.84, "bond_order": 0.48, "charge": -0.85, "hydrogen_bonds_accepted": 1, "angle_from_the_leaving_atom": 90}], "other_changing_bonds": [{"atoms": "O9–H20", "length_ang": 1.355, "bond_order": 0.3}, {"atoms": "O13–H20", "length_ang": 1.107, "bond_order": 0.53}, {"atoms": "O13–H22", "length_ang": 1.088, "bond_order": 0.56}, {"atoms": "O15–H22", "length_ang": 1.395, "bond_order": 0.28}]}, "intermediate 2", "saddle 3", "the products' complex"], "barrier_at_25_C_kJ_per_mol": {"ωB97M-V": 64.1, "PBE0-D3(BJ)": 64.3, "r²SCAN-D4": 59.4, "LC-ωPBE-D3(BJ)": 62.6, "ωB97M-V in C-PCM": 64.1}}, "a_third_path": {"mechanism": "associative: the centre takes a new group, and the bond breaks afterwards", "points": ["the reactants' complex", {"point": "saddle 6", "what": "Between the two ends of its descents, Si8–O15 forms and H19 moves from O12 to O9.", "unstable_mode_per_cm": "116i", "that_mode_mostly_changes": ["Si8–O15", "O12–H19"], "free_energy_at_25_C_kJ_per_mol": {"ωB97M-V": 29.7, "PBE0-D3(BJ)": 32.2, "r²SCAN-D4": 21.7, "LC-ωPBE-D3(BJ)": 36.3, "ωB97M-V in C-PCM": 24.0}, "energy_without_thermal_terms_by_ωB97M-V_kJ_per_mol": -44.5, "note": "By ωB97M-V, with the thermal terms, it lies under a neighbouring minimum, and so is no barrier from that side.", "centre": "Si8", "centre's_charge": 1.86, "centre's_neighbours": [{"atoms": "Si8–O9", "group": "OH, which leaves", "length_ang": 1.598, "bond_order": 0.9, "charge": -0.95, "hydrogen_bonds_accepted": 0}, {"atoms": "Si8–O7", "group": "O(Si)", "length_ang": 1.684, "bond_order": 0.64, "charge": -1.02, "hydrogen_bonds_accepted": 0, "angle_from_the_leaving_atom": 124}, {"atoms": "Si8–O10", "group": "O(Si)", "length_ang": 1.683, "bond_order": 0.64, "charge": -1.02, "hydrogen_bonds_accepted": 0, "angle_from_the_leaving_atom": 124}, {"atoms": "Si8–O11", "group": "O(Si)", "length_ang": 1.737, "bond_order": 0.58, "charge": -1.03, "hydrogen_bonds_accepted": 0, "angle_from_the_leaving_atom": 97}, {"atoms": "Si8–O15", "group": "OH₂", "length_ang": 2.205, "bond_order": 0.25, "charge": -0.74, "hydrogen_bonds_accepted": 0, "angle_from_the_leaving_atom": 88}], "other_changing_bonds": [{"atoms": "O9–H19", "length_ang": 1.067, "bond_order": 0.58}, {"atoms": "O12–H19", "length_ang": 1.419, "bond_order": 0.27}]}, {"point": "intermediate 4", "what": "an adduct", "molecules": "Si₄H₆O₈ + OH⁻ + 2 H₂O", "free_energy_at_25_C_kJ_per_mol": {"ωB97M-V": 30.8, "PBE0-D3(BJ)": 32.0, "r²SCAN-D4": 21.6, "LC-ωPBE-D3(BJ)": 35.6, "ωB97M-V in C-PCM": 26.0}, "energy_without_thermal_terms_by_ωB97M-V_kJ_per_mol": -46.5, "centre": "Si8", "centre's_charge": 1.85, "centre's_neighbours": [{"atoms": "Si8–O9", "group": "OH, which leaves", "length_ang": 1.619, "bond_order": 0.85, "charge": -0.94, "hydrogen_bonds_accepted": 0}, {"atoms": "Si8–O7", "group": "O(Si)", "length_ang": 1.762, "bond_order": 0.56, "charge": -1.03, "hydrogen_bonds_accepted": 0, "angle_from_the_leaving_atom": 93}, {"atoms": "Si8–O10", "group": "O(Si)", "length_ang": 1.693, "bond_order": 0.63, "charge": -1.02, "hydrogen_bonds_accepted": 0, "angle_from_the_leaving_atom": 125}, {"atoms": "Si8–O11", "group": "O(Si)", "length_ang": 1.693, "bond_order": 0.63, "charge": -1.02, "hydrogen_bonds_accepted": 0, "angle_from_the_leaving_atom": 125}, {"atoms": "Si8–O12", "group": "OH₂", "length_ang": 1.999, "bond_order": 0.35, "charge": -0.72, "hydrogen_bonds_accepted": 0, "angle_from_the_leaving_atom": 90}]}, {"point": "saddle 7", "what": "Between the two ends of its descents, H22 moves from O13 to O12 and H26 moves from O15 to O13.", "unstable_mode_per_cm": "442i", "that_mode_mostly_changes": ["O12–H22", "O13–H22"], "free_energy_at_25_C_kJ_per_mol": {"ωB97M-V": 29.2, "PBE0-D3(BJ)": 25.6, "r²SCAN-D4": 14.9, "LC-ωPBE-D3(BJ)": 28.3, "ωB97M-V in C-PCM": 27.2}, "energy_without_thermal_terms_by_ωB97M-V_kJ_per_mol": -39.7, "note": "By ωB97M-V, with the thermal terms, it lies under a neighbouring minimum, and so is no barrier from that side.", "centre": "Si8", "centre's_charge": 1.86, "centre's_neighbours": [{"atoms": "Si8–O9", "group": "OH, which leaves", "length_ang": 1.658, "bond_order": 0.76, "charge": -0.9, "hydrogen_bonds_accepted": 0}, {"atoms": "Si8–O7", "group": "O(Si)", "length_ang": 1.783, "bond_order": 0.55, "charge": -1.03, "hydrogen_bonds_accepted": 0, "angle_from_the_leaving_atom": 91}, {"atoms": "Si8–O10", "group": "O(Si)", "length_ang": 1.697, "bond_order": 0.63, "charge": -1.02, "hydrogen_bonds_accepted": 0, "angle_from_the_leaving_atom": 123}, {"atoms": "Si8–O11", "group": "O(Si)", "length_ang": 1.697, "bond_order": 0.63, "charge": -1.02, "hydrogen_bonds_accepted": 0, "angle_from_the_leaving_atom": 128}, {"atoms": "Si8–O15", "group": "OH₂", "length_ang": 1.841, "bond_order": 0.45, "charge": -0.74, "hydrogen_bonds_accepted": 0, "angle_from_the_leaving_atom": 85}], "other_changing_bonds": [{"atoms": "O12–H22", "length_ang": 1.324, "bond_order": 0.35}, {"atoms": "O13–H22", "length_ang": 1.128, "bond_order": 0.52}, {"atoms": "O13–H26", "length_ang": 1.469, "bond_order": 0.23}, {"atoms": "O15–H26", "length_ang": 1.051, "bond_order": 0.61}]}, "intermediate 1", "saddle 4", "intermediate 3", {"point": "saddle 8", "what": "Between the two ends of its descents, Si8–O9 breaks, H20 moves from O13 to O9 and H22 moves from O15 to O13.", "unstable_mode_per_cm": "1149i", "that_mode_mostly_changes": ["O9–H20", "O15–H22", "O13–H20", "O13–H22"], "free_energy_at_25_C_kJ_per_mol": {"ωB97M-V": 21.5, "PBE0-D3(BJ)": 25.6, "r²SCAN-D4": 9.9, "LC-ωPBE-D3(BJ)": 20.7, "ωB97M-V in C-PCM": 26.0}, "energy_without_thermal_terms_by_ωB97M-V_kJ_per_mol": -45.0, "centre": "Si8", "centre's_charge": 1.79, "centre's_neighbours": [{"atoms": "Si8–O9", "group": "OH, which leaves", "length_ang": 1.899, "bond_order": 0.42, "charge": -0.77, "hydrogen_bonds_accepted": 2}, {"atoms": "Si8–O7", "group": "O(Si)", "length_ang": 1.788, "bond_order": 0.53, "charge": -1.03, "hydrogen_bonds_accepted": 0, "angle_from_the_leaving_atom": 88}, {"atoms": "Si8–O10", "group": "O(Si)", "length_ang": 1.804, "bond_order": 0.52, "charge": -1.03, "hydrogen_bonds_accepted": 0, "angle_from_the_leaving_atom": 85}, {"atoms": "Si8–O11", "group": "O(Si)", "length_ang": 1.79, "bond_order": 0.54, "charge": -1.03, "hydrogen_bonds_accepted": 0, "angle_from_the_leaving_atom": 177}, {"atoms": "Si8–O14", "group": "OH", "length_ang": 1.729, "bond_order": 0.61, "charge": -0.95, "hydrogen_bonds_accepted": 0, "angle_from_the_leaving_atom": 88}, {"atoms": "Si8–O15", "group": "OH", "length_ang": 1.838, "bond_order": 0.47, "charge": -0.8, "hydrogen_bonds_accepted": 1, "angle_from_the_leaving_atom": 89}], "other_changing_bonds": [{"atoms": "O9–H20", "length_ang": 1.264, "bond_order": 0.38}, {"atoms": "O13–H20", "length_ang": 1.165, "bond_order": 0.47}, {"atoms": "O13–H22", "length_ang": 1.164, "bond_order": 0.47}, {"atoms": "O15–H22", "length_ang": 1.266, "bond_order": 0.37}]}, "the products' complex"], "barrier_at_25_C_kJ_per_mol": {"ωB97M-V": 66.3, "PBE0-D3(BJ)": 67.0, "r²SCAN-D4": 58.5, "LC-ωPBE-D3(BJ)": 66.2, "ωB97M-V in C-PCM": 64.6}}, "starts_in_the_search": 8992, "series": ["Si–OH on a siloxane cage, in which what changes is the cage", "Si–OH at a corner of the cage Si₄O₆, whose other corners bear H with each etchant"], "structures_ang": {"the separate cluster": ["O -0.024 -1.476 2.688", "Si -0.026 -0.721 1.277", "O 0.973 0.590 1.333", "Si 1.116 1.520 -0.035", "O 1.568 0.453 -1.224", "Si 0.613 -0.879 -1.489", "O -0.903 -0.265 -1.765", "Si -1.562 0.739 -0.619", "O -0.441 1.946 -0.420", "O -1.494 -0.132 0.792", "O 0.506 -1.619 -0.007", "H -0.549 -2.275 2.850", "H 2.018 2.651 0.117", "H 1.099 -1.751 -2.548", "H -2.894 1.219 -0.951"], "the reactants' complex": ["O 2.251 1.836 -0.089", "Si 2.514 0.250 -0.503", "O 3.334 -0.395 0.789", "Si 2.612 -0.278 2.282", "O 2.347 1.348 2.493", "Si 1.444 2.128 1.335", "O 0.042 1.274 1.224", "Si 0.070 -0.376 0.918", "O -1.321 -1.068 0.837", "O 1.024 -0.461 -0.474", "O 1.120 -0.946 2.095", "O -2.108 1.478 -2.111", "O -3.375 0.533 0.220", "O -0.638 -0.850 -2.776", "O -2.163 -2.548 -1.204", "H 3.215 0.092 -1.769", "H 3.405 -0.874 3.349", "H 1.262 3.546 1.609", "H -1.833 -2.048 -0.403", "H -2.577 1.194 -1.295", "H -2.625 -0.057 0.512", "H -3.447 1.208 0.912", "H 0.054 -0.706 -2.101", "H -1.599 0.683 -2.384", "H -1.218 -1.525 -2.348", "H -1.793 -3.439 -1.119"], "saddle 1": ["O 1.228 -2.393 1.567", "Si 2.385 -1.236 1.872", "O 1.979 -0.618 3.357", "Si 0.444 0.021 3.472", "O -0.563 -1.263 3.127", "Si -0.370 -1.943 1.628", "O -0.516 -0.707 0.546", "Si 0.562 0.592 0.574", "O 0.257 2.024 -0.088", "O 2.102 -0.038 0.785", "O 0.294 1.047 2.216", "O -2.351 1.243 -3.273", "O 0.017 2.059 -2.594", "O -2.619 -0.820 -1.422", "O 0.904 -0.054 -1.523", "H 3.742 -1.766 1.824", "H 0.178 0.600 4.783", "H -1.288 -3.045 1.371", "H 0.181 2.141 -1.118", "H -2.308 0.866 -4.164", "H 0.604 2.611 -3.129", "H -1.421 1.604 -3.091", "H -2.499 -0.084 -2.068", "H -1.887 -0.728 -0.785", "H 0.355 -0.823 -1.735", "H 0.588 0.711 -2.131"], "intermediate 1": ["O 0.260 -2.141 -2.687", "Si 1.138 -2.600 -1.356", "O -0.005 -3.044 -0.229", "Si -1.183 -1.935 0.163", "O -1.892 -1.549 -1.285", "Si -0.836 -0.912 -2.412", "O -0.031 0.264 -1.649", "Si 1.000 0.061 -0.108", "O 1.890 0.118 1.380", "O 1.849 -1.253 -0.766", "O -0.387 -0.602 0.684", "O 1.474 1.644 -0.350", "O 1.024 2.181 2.944", "O -1.552 1.660 1.950", "O -1.857 2.350 -0.804", "H 2.074 -3.679 -1.651", "H -2.139 -2.458 1.133", "H -1.528 -0.522 -3.639", "H 1.811 -0.694 1.898", "H 1.113 2.014 -1.168", "H 1.432 2.989 2.597", "H 1.402 1.448 2.390", "H -1.297 0.777 1.615", "H -0.713 1.990 2.346", "H -1.256 1.666 -1.164", "H -1.792 2.227 0.168"], "saddle 2": ["O 0.995 -0.991 2.673", "Si 1.445 0.535 2.167", "O 0.366 1.552 2.933", "Si -1.230 1.284 2.523", "O -1.517 -0.285 3.019", "Si -0.562 -1.420 2.255", "O -0.716 -1.189 0.665", "Si -0.397 0.331 -0.254", "O -1.938 0.003 -1.201", "O 1.154 0.622 0.585", "O -1.334 1.310 0.917", "O -1.071 -0.926 -3.234", "O 3.051 0.182 -2.065", "O 0.544 -0.781 -1.468", "O -0.143 1.643 -1.352", "H 2.823 0.835 2.557", "H -2.114 2.224 3.215", "H -0.880 -2.773 2.711", "H 0.736 2.022 -1.231", "H -2.480 -0.655 -0.740", "H 2.147 -0.156 -1.853", "H 3.205 -0.091 -2.980", "H 0.663 -1.658 -1.071", "H -0.157 -0.923 -2.512", "H -1.658 -0.452 -2.349", "H -0.931 -0.242 -3.909"], "intermediate 2": ["O 1.389 -2.478 2.039", "Si 2.208 -2.134 0.628", "O 1.477 -3.105 -0.514", "Si -0.156 -2.827 -0.719", "O -0.819 -3.158 0.775", "Si -0.250 -2.169 1.992", "O -0.430 -0.643 1.492", "Si 0.283 0.094 0.026", "O -1.826 0.813 -0.216", "O 1.877 -0.599 0.242", "O -0.338 -1.244 -0.981", "O 0.556 1.554 0.922", "O -1.257 3.478 0.332", "O -0.087 3.484 -2.210", "O 0.589 1.002 -1.413", "H 3.634 -2.434 0.751", "H -0.718 -3.691 -1.757", "H -0.888 -2.474 3.272", "H -2.322 0.408 0.513", "H 0.485 1.380 1.870", "H -0.973 3.692 -0.584", "H -1.848 1.783 -0.038", "H -0.700 3.364 -2.951", "H 0.166 2.560 -1.934", "H -0.515 2.903 0.653", "H 0.463 0.441 -2.190"], "saddle 3": ["O -1.096 0.228 -2.753", "Si -0.476 1.756 -2.508", "O 1.117 1.632 -2.980", "Si 2.014 0.500 -2.141", "O 1.243 -0.945 -2.459", "Si -0.330 -0.990 -1.908", "O -0.305 -0.542 -0.357", "Si 0.250 0.998 0.285", "O 1.373 -0.581 1.849", "O -0.484 2.026 -0.909", "O 1.814 0.811 -0.569", "O -1.070 0.908 1.402", "O -2.526 -1.230 1.969", "O -0.288 -2.777 2.093", "O 0.992 2.154 1.314", "H -1.193 2.760 -3.291", "H 3.403 0.477 -2.596", "H -0.951 -2.289 -2.159", "H 1.363 -0.133 2.707", "H -2.012 -0.408 1.721", "H -3.082 -1.423 1.199", "H -1.160 -2.303 2.068", "H 0.797 -1.374 1.970", "H -0.262 -3.215 2.956", "H -1.000 1.563 2.110", "H 1.869 2.398 0.989"], "the products' complex": ["O 1.245 0.090 -3.202", "Si -0.185 -0.737 -3.391", "O -1.352 0.445 -3.412", "Si -1.424 1.464 -2.100", "O 0.096 2.130 -2.006", "Si 1.378 1.084 -1.880", "O 1.034 0.127 -0.578", "Si -0.421 -0.729 -0.514", "O 2.109 0.476 2.046", "O -0.407 -1.549 -1.977", "O -1.553 0.481 -0.787", "O -2.021 -0.462 2.753", "O -0.290 1.760 2.837", "O -0.649 -1.593 0.758", "O 1.205 -2.086 2.600", "H -0.204 -1.583 -4.576", "H -2.481 2.461 -2.207", "H 2.666 1.757 -1.789", "H 1.790 -2.788 2.278", "H 1.904 -0.442 2.346", "H 0.565 1.343 2.588", "H -0.932 1.015 2.824", "H 0.520 -1.963 1.881", "H -1.563 -0.911 1.988", "H 1.871 0.448 1.099", "H -2.904 -0.239 2.422"], "saddle 4": ["O -1.152 -2.625 -1.831", "Si -1.465 -2.568 -0.194", "O -2.988 -1.892 -0.093", "Si -3.129 -0.359 -0.731", "O -2.676 -0.535 -2.324", "Si -1.130 -1.122 -2.554", "O -0.138 -0.190 -1.685", "Si -0.304 0.231 0.041", "O 0.340 1.786 -0.326", "O -0.434 -1.505 0.453", "O -2.007 0.565 -0.012", "O 3.506 0.936 1.869", "O 2.117 3.152 1.106", "O 0.016 0.574 1.687", "O 2.071 -0.491 -0.026", "H -1.432 -3.901 0.406", "H -4.494 0.151 -0.611", "H -0.800 -1.216 -3.975", "H 1.934 -1.401 0.275", "H 0.438 1.913 -1.279", "H 1.639 3.599 1.819", "H 3.030 1.787 1.689", "H -0.189 -0.190 2.240", "H 3.250 0.693 2.772", "H 1.417 2.661 0.588", "H 2.579 -0.053 0.698"], "intermediate 3": ["O 1.461 -2.223 2.044", "Si 2.061 -2.007 0.502", "O 1.306 -3.191 -0.400", "Si -0.357 -3.072 -0.445", "O -0.817 -3.196 1.154", "Si -0.190 -2.017 2.154", "O -0.541 -0.589 1.486", "Si -0.193 -0.074 -0.194", "O -1.733 0.729 -0.247", "O 1.514 -0.584 -0.027", "O -0.723 -1.576 -0.935", "O 0.557 1.699 0.840", "O -1.454 3.409 0.021", "O -0.183 3.302 -2.464", "O 0.224 0.772 -1.646", "H 3.515 -2.159 0.469", "H -0.947 -4.138 -1.254", "H -0.659 -2.181 3.530", "H -2.293 0.421 0.477", "H 0.485 1.506 1.788", "H -1.041 3.613 -0.847", "H -1.747 2.469 -0.102", "H -0.014 2.363 -2.174", "H 0.694 3.712 -2.506", "H -0.060 2.454 0.678", "H 1.131 0.558 -1.902"], "saddle 5": ["O 0.017 1.365 -3.136", "Si -0.540 -0.190 -2.896", "O -2.174 0.002 -2.617", "Si -2.537 0.929 -1.277", "O -1.859 2.415 -1.618", "Si -0.200 2.367 -1.816", "O 0.425 1.629 -0.532", "Si 0.025 -0.012 0.118", "O 1.811 -0.324 0.325", "O 0.124 -0.743 -1.536", "O -1.744 0.302 -0.023", "O 1.201 -0.609 3.858", "O 1.767 -2.231 1.817", "O 0.034 0.563 1.777", "O -0.355 -1.700 0.742", "H -0.302 -1.022 -4.076", "H -3.985 1.043 -1.094", "H 0.332 3.705 -2.085", "H -0.541 -2.284 -0.007", "H 2.007 -1.380 1.152", "H 1.694 -1.793 2.712", "H 0.750 -2.196 1.432", "H -0.860 0.819 2.037", "H 0.764 -0.097 3.114", "H 2.215 -0.508 -0.534", "H 1.930 -0.049 4.164"], "saddle 6": ["O 1.463 -2.091 1.946", "Si 2.191 -0.595 1.948", "O 1.703 0.106 3.371", "Si 0.052 0.237 3.569", "O -0.490 -1.341 3.537", "Si -0.190 -2.164 2.128", "O -0.812 -1.245 0.919", "Si -0.213 0.299 0.619", "O -1.010 1.415 -0.200", "O 1.465 0.256 0.747", "O -0.510 0.930 2.210", "O -1.277 1.708 -2.654", "O 1.260 1.297 -2.996", "O -2.067 -0.759 -2.780", "O 0.267 -0.644 -1.315", "H 3.641 -0.672 1.820", "H -0.303 0.918 4.809", "H -0.696 -3.530 2.148", "H -1.117 1.528 -1.256", "H -1.788 2.503 -2.860", "H 1.768 1.972 -2.522", "H 0.294 1.597 -2.940", "H -1.872 0.233 -2.846", "H -1.964 -1.104 -3.679", "H -0.554 -0.843 -1.830", "H 0.761 -0.011 -1.893"], "intermediate 4": ["O -1.838 -0.576 -3.215", "Si -0.261 -0.933 -2.843", "O 0.565 0.485 -3.123", "Si 0.051 1.869 -2.353", "O -1.551 2.003 -2.764", "Si -2.491 0.689 -2.341", "O -2.160 0.380 -0.785", "Si -0.545 0.087 -0.143", "O -1.086 -0.120 1.368", "O -0.205 -1.172 -1.223", "O 0.094 1.533 -0.750", "O 1.327 -0.228 0.482", "O 0.359 -0.643 3.408", "O 1.517 -2.440 1.979", "O 1.919 1.248 2.635", "H 0.264 -2.050 -3.620", "H 0.831 3.042 -2.728", "H -3.900 0.901 -2.657", "H 1.612 0.422 1.186", "H 1.444 -1.123 0.914", "H -0.496 -0.332 2.188", "H -0.123 -0.738 4.241", "H 1.031 -1.856 2.659", "H 0.886 -3.132 1.730", "H 1.295 0.583 3.092", "H 1.459 2.100 2.662"], "saddle 7": ["O 1.799 -0.619 2.585", "Si 1.806 -0.049 1.027", "O 1.343 1.545 1.161", "Si -0.093 1.883 1.935", "O 0.051 1.163 3.423", "Si 0.334 -0.482 3.373", "O -0.779 -1.099 2.371", "Si -1.041 -0.580 0.685", "O -2.205 -1.744 0.482", "O 0.583 -0.804 0.245", "O -1.241 1.049 1.118", "O 0.998 -0.059 -3.576", "O -0.698 -1.664 -2.836", "O 0.058 1.802 -2.054", "O -1.457 -0.085 -1.039", "H 3.102 -0.199 0.375", "H -0.357 3.314 2.023", "H 0.377 -1.069 4.710", "H -2.306 -2.306 1.264", "H 1.867 -0.382 -3.298", "H -1.331 -1.785 -3.558", "H 0.101 -0.963 -3.214", "H 0.520 1.108 -2.655", "H 0.735 2.101 -1.428", "H -0.933 0.724 -1.341", "H -1.234 -0.801 -1.775"], "saddle 8": ["O 0.247 1.401 -2.611", "Si -0.068 -0.236 -2.676", "O -1.725 -0.328 -2.839", "Si -2.568 0.339 -1.560", "O -2.108 1.944 -1.567", "Si -0.474 2.186 -1.325", "O -0.061 1.395 0.016", "Si -0.309 -0.339 0.376", "O 1.506 -0.416 0.929", "O 0.311 -0.858 -1.237", "O -2.002 -0.325 -0.206", "O 2.296 1.850 2.273", "O 1.489 -2.492 2.127", "O -0.733 -0.023 2.022", "O -0.479 -2.118 0.808", "H 0.612 -0.860 -3.812", "H -4.012 0.205 -1.755", "H -0.145 3.611 -1.324", "H -0.451 -2.663 0.008", "H 1.669 -1.449 1.639", "H 1.318 -2.364 3.074", "H 0.471 -2.480 1.564", "H -0.605 0.911 2.233", "H 2.075 -0.501 0.148", "H 1.996 1.046 1.783", "H 1.749 2.563 1.912"]}, "run_times": ["search by a learned potential (OrbMol-v2) plus a model of solvation (26 atoms): 1,359 s on 32 vCPUs (AMD EPYC).", "convergence of saddles, with the descents to their ends, by B3LYP-D4 in C-PCM water, in PySCF, 8 runs (26 atoms): 385 to 1,201 s each on 16 vCPUs (AMD EPYC, Intel Xeon).", "relaxation of the lowest candidates by B3LYP-D4 in C-PCM water, in PySCF, 7 runs (26 atoms): 74 to 1,242 s each on 16 vCPUs (AMD EPYC, Intel Xeon).", "vibrations by B3LYP-D4 in C-PCM water, in PySCF, 14 runs (26 atoms): 745 to 1,183 s each on 32 vCPUs (AMD EPYC, Intel Xeon).", "def2-TZVPD single points in PySCF, in four functionals in SMD water, and in ωB97M-V also in C-PCM and a vacuum, 14 runs (26 atoms): 743 to 1,271 s each on 8 vCPUs (AMD EPYC, Intel Xeon).", "search by a learned potential (OrbMol-v2) plus a model of solvation, 2 runs (11 to 15 atoms): 115 to 298 s each on 16 vCPUs (AMD EPYC).", "relaxation of the lowest candidates by B3LYP-D4 in C-PCM water, in PySCF (15 atoms): 135 s on 8 vCPUs (AMD EPYC).", "vibrations by B3LYP-D4 in C-PCM water, in PySCF (15 atoms): 245 s on 16 vCPUs (AMD EPYC).", "relaxation of the lowest candidates by B3LYP-D4 in C-PCM water, in PySCF, 2 runs (3 to 11 atoms): 17 to 108 s each on 4 vCPUs (AMD EPYC).", "vibrations by B3LYP-D4 in C-PCM water, in PySCF, 2 runs (3 to 11 atoms): 7 to 101 s each on 4 vCPUs (AMD EPYC).", "search by a learned potential (OrbMol-v2) plus a model of solvation (3 atoms): 10 s on 4 vCPUs (AMD EPYC).", "def2-TZVPD single points in PySCF, in four functionals in SMD water, and in ωB97M-V also in C-PCM and a vacuum, 3 runs (3 to 15 atoms): 18 to 479 s each on 4 vCPUs (AMD EPYC)."]}